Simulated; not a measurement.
{"film": "amorphous In–Ga–Zn oxide (In:Ga:Zn = 1:4:1)", "defect": "an oxygen vacancy", "series": "Oxygen vacancies in amorphous In–Ga–Zn oxide (In:Ga:Zn = 1:4:1), from site to site", "method": "Plane-wave PAW DFT in our DFT code, at the one k-point (¼, ¼, ¼) and at the film's own fixed lattice. r²SCAN found the structures, with the middle of a smooth cutoff at 330 eV in the searches and then at 540 eV. HSE06, DD-PBE0 and HISS are single points at those structures, at 510 eV. DD-PBE0 has 1/ε∞ = 0.294 of exact exchange, by the film's calculated ε∞, and HISS is a double range-separated hybrid. An even number of electrons was relaxed without spin, and then tested for a lower magnetic state in r²SCAN, but in the hybrids only at saddles with a narrow gap. \"HSE06, relaxed\" is no single point, but has each structure converged again in HSE06. At each charge DFT relaxed starting structures about the site, and for a full shell that stayed there a learned potential proposed more. The lowest form at the site was taken, which needn't be the lowest in the cell. Where hops were searched, it then settled, step by step, into any lower minimum that it reaches with its electrons kept, either over less than 0.2 eV or, if that minimum is no hop away, by a way no higher than its lowest hop. Values are for the settled form unless they say otherwise. A vacancy lies at that O site of the perfect film which is left over when all O are matched to those by the least movement, so it can move while trapped electrons stay on some of the same metals. An ionised one often settles at another site, and its main level then includes that move. Annealing, which wasn't done, would let an ionised one find lower sites and the glass close up further about it, and so raise its levels. A hop moves an O or H by over 1.5 Å to another site, or changes what an H is bonded to. It keeps any trapped electrons at every minimum and saddle on its way, and in r²SCAN has a barrier back of at least 0.15 eV. Its barrier is r²SCAN's highest saddle over the start, with no zero-point energy or correction for images. Where it has several, those within 0.1 eV of that one were tested too, and some lower ones, as where its prefactor is large. Its rate adds the waiting time over any of them that lengthens the wait by a quarter or more in some method. An untested one may still be the slowest. A rate is along that one way, and counts no time in any minimum but the start. A hop's end may fall further. A single hop may be undone, so these aren't the activation energies of diffusion. Climbing-image nudged elastic bands (NEBs) ran towards the likeliest neighbouring minima. A saddle was sought at each hump, and any that converged was relaxed down both sides, until saddles, or NEBs with no hump, joined the two ends, or a few rounds had run. The lowest hops found are given, with each sort of end in turn. Rates are from harmonic transition-state theory with quantum modes and no thermal expansion, times Skodje and Truhlar's tunnelling factor for a parabolic barrier. A prefactor is one saddle's rate divided by exp(−barrier/kT), so it includes the zero-point energy, which the barrier leaves out. Every method's rate has r²SCAN's prefactor, in which any other mode within 15 cm⁻¹ of zero counts as 15. The modes are the whole cell's, at the lower cutoff. Structures and charges are r²SCAN's. In, Ga and Zn count as bonded to O within 2.65, 2.35 and 2.5 Å, and to H within 2.45, 2.2 and 2.25. A bond to O is broken or made if it passes that by 0.15 Å on both sides. Coordinates are in Å from the O, the vacant site, the H or the middle of two H.", "film's_making": "The film is modelled by 8 cubic, periodic and stoichiometric cells of 174 atoms, with no surface and no hydrogen of their own. A learned potential cooled each from a melt, at 10 K/ps from 1,900 to 700 K, at no pressure. r²SCAN relaxed the cells to zero pressure, though a cube keeps a shear stress of about 1 GPa, and aged them: it put a vacancy (neutral, and +2) or a proton at each O, or a hydride beside each metal atom, relaxed, undid that and relaxed again, and kept any form that was over 0.04 eV lower with no O–O or metal–metal bond. A wider search can still find lower ones. A sputtered or ALD film isn't made so, and its structure may differ.", "known_errors": "At 34 sites r²SCAN's search was repeated with twice the effort and another seed. Of their 50 lowest barriers, 37 stayed within 0.05 eV. The rest moved by a median of 24%, and three several-fold, mostly as the defect began in another form. At the full cutoff and with opposite finite differences, 12 hops' r²SCAN prefactors moved by 0.08 of a decade (root mean square; 20%), but the harmonic approximation itself wasn't tested. Converged again in cells eight times as large, in r²SCAN at the lower cutoff, 61 barriers moved by 0.10 eV (root mean square; 12% of their mean), and most where the defect rearranges the film widely. Nine more had saddles whose filled level lay over r²SCAN's conduction edge or within 0.3 eV of it, and at least four of those ionised. Even with their electrons kept at the defect, the nine fell by 25% on average (17% in HSE06 at those structures), and two by over 75%. At the same structures, 31 r²SCAN barriers differed in VASP by 0.05 eV (root mean square; 6%). Against the RPA at the same structures, 36 barriers of defects with H were on average 12% lower in r²SCAN, and 7 to 8% in HSE06 and DD-PBE0, while HISS's scattered by 12%. For 24 of bare vacancies, the root mean square difference was 5% in HSE06 and DD-PBE0, 10% in r²SCAN and 14% in HISS. ", "lab_check": "We found no measured barrier or rate that is known to be this defect's, so these values are unchecked. Models of films' anneals and transistors' drift that were built on like calculations have missed their tests against measurements.", "cell": {"atoms": "In12 Ga48 Zn12 O102", "side_Å": 12.91, "film's_density_g/cm³": 5.53}, "site": "cell 1, site 108 (InGa2), an O that was chosen at random, apart from its cell's others", "charges": [{"charge": "+2", "start": {"vacant_O_site_in_the_perfect_film,_which_isn't_the_chosen_one": {"its_metals_(and_how_many_O_each_has)": "Ga at 1.80 Å (4 O), Ga at 1.86 Å (4 O), In at 2.50 Å (6 O)", "Bader_charge_e": -1.3, "electron's_potential_energy_over_the_mean_at_O_eV": 0.09}}, "search": "21 relaxations at neighbouring places, 51 NEBs and 62 saddles", "hops": [{"hop": "the vacancy moves", "saddles_on_the_way": 4, "at_the_highest": "a rearrangement on the way", "film's_change": {"furthest_move": "O by 1.61 Å", "move_over_0.5_Å": "9 O, 2 Zn, 3 Ga and 1 In", "bonds_broken": "2 In–O, 7 Ga–O and 3 Zn–O", "bonds_made": "1 In–O, 3 Ga–O and 3 Zn–O"}, "saddle": {"its_unstable_mode_moves_most": "Ga", "moving_O's_metals": "Ga at 1.80 Å (4 O), In at 2.08 Å (5 O), Ga at 2.08 Å (5 O)", "atoms_within_3.5_Å_of_the_moving_O_xyz": "O 0.00 0.00 0.00; Ga -0.14 1.80 0.07; In -0.09 -1.34 1.58; Ga 1.15 -1.01 -1.40; O -0.41 -0.72 -2.37; Ga -1.97 -0.71 -1.40; O 0.64 -2.56 -0.22; O 0.24 2.46 -1.57; O 0.94 2.44 1.42; O 2.11 0.49 -2.26; O -2.22 -2.22 -0.38; O -1.76 2.68 0.30; O 0.67 -0.06 3.21; O -3.15 0.58 -1.23; Ga 1.68 1.37 2.72", "imaginary_wavenumber_cm⁻¹": 123}, "end": {"metals_about_the_emptied_site": "InGa2"}, "end_over_the_start_eV": {"r²SCAN": 0.25, "HSE06": 0.37, "DD-PBE0": 0.4, "HISS": 0.39, "HSE06, relaxed": 0.37}, "barrier_eV": {"r²SCAN": 0.74, "HSE06": 0.88, "DD-PBE0": 0.92, "HISS": 0.98, "HSE06, relaxed": 0.88}, "barrier's_range_across_methods": {"eV": 0.24, "percent_of_their_mean": 27}, "zero-point_change_eV": -0.04, "other_saddles_that_slow_it": [{"over_r²SCAN's_highest_eV": {"r²SCAN": -0.03, "HSE06": -0.06, "DD-PBE0": -0.07, "HISS": -0.09}, "imaginary_wavenumber_cm⁻¹": 103, "zero-point_change_eV": -0.03, "prefactor_THz": {"100 °C": 61.0, "250 °C": 63.0, "400 °C": 63.0}}, {"over_r²SCAN's_highest_eV": {"r²SCAN": -0.19, "HSE06": -0.3, "DD-PBE0": -0.32, "HISS": -0.38}, "imaginary_wavenumber_cm⁻¹": 61, "zero-point_change_eV": -0.02, "prefactor_THz": {"100 °C": 15.0, "250 °C": 16.0, "400 °C": 16.0}}], "rates": {"100 °C": {"prefactor_THz": 460.0, "log10_of_the_rate_per_second": {"r²SCAN": 4.1, "HSE06": 2.4, "DD-PBE0": 1.9, "HISS": 1.3, "HSE06, relaxed": 2.5}, "range_in_decades": 2.9}, "250 °C": {"prefactor_THz": 460.0, "log10_of_the_rate_per_second": {"r²SCAN": 6.9, "HSE06": 5.7, "DD-PBE0": 5.4, "HISS": 4.9, "HSE06, relaxed": 5.7}, "range_in_decades": 1.9}, "400 °C": {"prefactor_THz": 460.0, "log10_of_the_rate_per_second": {"r²SCAN": 8.4, "HSE06": 7.5, "DD-PBE0": 7.2, "HISS": 6.9, "HSE06, relaxed": 7.5}, "range_in_decades": 1.4}}, "notes": ["Its rates count the other saddles given too, while the barrier and the prefactor beside them are those of r²SCAN's highest alone. A height over it is from single points at both saddles, as the search left them, with spin tested only at a narrow gap. Relaxed HSE06 takes HSE06's."]}, {"hop": "the vacancy moves", "saddles_on_the_way": 1, "film's_change": {"furthest_move": "O by 1.91 Å", "move_over_0.5_Å": "3 O and 2 Ga", "bonds_broken": "2 Ga–O", "bonds_made": "2 In–O and 2 Ga–O"}, "saddle": {"its_unstable_mode_moves_most": "O", "moving_O's_metals": "Ga at 1.83 Å (4 O), Zn at 2.18 Å (4 O), In at 2.27 Å (5 O), Ga at 2.27 Å (5 O)", "atoms_within_3.5_Å_of_the_moving_O_xyz": "O 0.00 0.00 0.00; Ga 1.21 -1.13 0.77; Zn -2.08 0.60 0.24; In 0.09 0.58 -2.19; Ga 0.36 1.43 1.73; O -1.07 2.26 0.81; O 1.72 0.03 2.16; O -2.19 -0.89 1.59; O 1.00 2.28 -1.41; O -1.13 -0.96 -2.65; O 2.81 -1.24 -0.14; O -1.56 1.95 -1.99; O 0.80 -2.71 1.60", "imaginary_wavenumber_cm⁻¹": 83}, "end": {"metals_about_the_emptied_site": "InGa2"}, "end_over_the_start_eV": {"r²SCAN": 0.43, "HSE06": 0.52, "DD-PBE0": 0.52, "HISS": 0.54, "HSE06, relaxed": 0.53}, "barrier_eV": {"r²SCAN": 0.74, "HSE06": 0.83, "DD-PBE0": 0.84, "HISS": 0.9, "HSE06, relaxed": 0.84}, "barrier's_range_across_methods": {"eV": 0.16, "percent_of_their_mean": 19}, "zero-point_change_eV": -0.03, "rates": {"100 °C": {"prefactor_THz": 7.3, "log10_of_the_rate_per_second": {"r²SCAN": 2.8, "HSE06": 1.7, "DD-PBE0": 1.6, "HISS": 0.7, "HSE06, relaxed": 1.5}, "range_in_decades": 2.1}, "250 °C": {"prefactor_THz": 6.7, "log10_of_the_rate_per_second": {"r²SCAN": 5.7, "HSE06": 4.8, "DD-PBE0": 4.8, "HISS": 4.1, "HSE06, relaxed": 4.7}, "range_in_decades": 1.5}, "400 °C": {"prefactor_THz": 6.5, "log10_of_the_rate_per_second": {"r²SCAN": 7.3, "HSE06": 6.6, "DD-PBE0": 6.5, "HISS": 6.1, "HSE06, relaxed": 6.5}, "range_in_decades": 1.2}}}, {"hop": "the vacancy moves", "saddles_on_the_way": 3, "film's_change": {"furthest_move": "O by 2.41 Å", "move_over_0.5_Å": "5 O, 1 Zn and 3 Ga", "bonds_broken": "4 Ga–O and 1 Zn–O", "bonds_made": "2 In–O, 3 Ga–O and 1 Zn–O"}, "saddle": {"its_unstable_mode_moves_most": "O", "moving_O's_metals": "Ga at 1.80 Å (4 O), Zn at 1.89 Å (4 O)", "atoms_within_3.5_Å_of_the_moving_O_xyz": "O 0.00 0.00 0.00; Ga 1.03 0.33 1.44; Zn -1.82 -0.51 0.02; In 0.56 -0.42 -2.58; O 1.58 1.26 -1.83; O -1.02 1.06 -2.45; O -1.58 -2.04 1.28; Ga 0.05 2.39 -1.73; O 2.33 -1.08 1.47; O 0.05 0.11 3.03; Ga 2.09 -2.35 0.16; O 2.50 1.46 1.36; O -0.81 -1.91 -2.68; O 1.58 -2.47 -1.71; Ga -1.39 -1.10 2.90; O -2.69 0.21 2.21", "imaginary_wavenumber_cm⁻¹": 80}, "end": {"metals_about_the_emptied_site": "Ga3"}, "end_over_the_start_eV": {"r²SCAN": -0.07, "HSE06": 0.08, "DD-PBE0": 0.12, "HISS": 0.23, "HSE06, relaxed": 0.05}, "barrier_eV": {"r²SCAN": 0.79, "HSE06": 0.95, "DD-PBE0": 1.01, "HISS": 1.15, "HSE06, relaxed": 0.94}, "barrier's_range_across_methods": {"eV": 0.36, "percent_of_their_mean": 37}, "zero-point_change_eV": -0.06, "rates": {"100 °C": {"prefactor_THz": 54.0, "log10_of_the_rate_per_second": {"r²SCAN": 3.1, "HSE06": 1.0, "DD-PBE0": 0.2, "HISS": -1.7, "HSE06, relaxed": 1.0}, "range_in_decades": 4.9}, "250 °C": {"prefactor_THz": 43.0, "log10_of_the_rate_per_second": {"r²SCAN": 6.1, "HSE06": 4.5, "DD-PBE0": 4.0, "HISS": 2.6, "HSE06, relaxed": 4.6}, "range_in_decades": 3.5}, "400 °C": {"prefactor_THz": 39.0, "log10_of_the_rate_per_second": {"r²SCAN": 7.7, "HSE06": 6.5, "DD-PBE0": 6.1, "HISS": 5.0, "HSE06, relaxed": 6.5}, "range_in_decades": 2.7}}}]}, {"charge": "0", "start": {"vacant_O_site_in_the_perfect_film": {"its_metals_(and_how_many_O_each_has)": "Ga at 1.86 Å (5 O), Ga at 1.86 Å (4 O), In at 2.11 Å (5 O)", "Bader_charge_e": -1.3, "electron's_potential_energy_over_the_mean_at_O_eV": -0.27}, "trapped_electrons": {"of_the_highest_filled_level": "Ga with 3 O has 16% (and gains 0.59 e), Ga with 4 O has 12% (and gains 0.44 e), In with 5 O has 8% (and gains 0.27 e)", "closest_of_those_metals": "Ga–Ga at 2.63 Å, against 3.03 in the perfect film"}}, "search": "14 relaxations at neighbouring places, 14 NEBs and 15 saddles", "ionising": "It can give electrons to the conduction band. In r²SCAN the lowest such way found has its top 0.93 eV over the start. That is only an upper bound, and has no rate, since the band lies well over its true edge at this k-point. That way is lower than any hop that was found at this charge, so in r²SCAN it would probably ionise first.", "hops": [{"hop": "the vacancy moves", "saddles_on_the_way": 1, "film's_change": {"furthest_move": "O by 3.80 Å", "move_over_0.5_Å": "1 O", "bonds_broken": "1 In–O and 2 Ga–O", "bonds_made": "1 In–O and 2 Ga–O"}, "saddle": {"its_unstable_mode_moves_most": "O", "moving_O's_metals": "Ga at 1.99 Å (4 O), Ga at 2.23 Å (5 O), In at 2.26 Å (5 O)", "atoms_within_3.5_Å_of_the_moving_O_xyz": "O 0.00 0.00 0.00; Ga -1.42 0.97 1.00; Ga 1.44 0.69 -1.56; In 1.50 -1.67 0.30; Ga -0.32 -1.18 -2.40; O -2.55 0.89 -0.53; O -0.03 2.14 -1.84; O 2.51 1.62 -0.25; O 0.03 -2.85 1.09; O 2.62 -0.85 -1.39; Ga -1.73 1.39 -2.15; O -0.78 2.87 1.17; O 2.54 -0.67 1.86; Zn 0.65 3.16 -0.32; O -2.53 -2.19 0.80", "imaginary_wavenumber_cm⁻¹": 266}, "end": {"trapped_electrons": {"of_the_highest_filled_level": "Ga with 3 O has 33% (and gains 0.89 e), In with 5 O has 12% (and gains 0.28 e)", "closest_of_those_metals": "Ga–In at 2.90 Å, against 3.47 in the perfect film"}, "metals_about_the_emptied_site": "InGa2"}, "end_over_the_start_eV": {"r²SCAN": -0.61, "HSE06": -0.6, "DD-PBE0": -0.62, "HISS": -0.65, "HSE06, relaxed": -0.58}, "barrier_eV": {"r²SCAN": 2.28, "HSE06": 2.53, "DD-PBE0": 2.72, "HISS": 3.04, "HSE06, relaxed": 2.56}, "barrier's_range_across_methods": {"eV": 0.75, "percent_of_their_mean": 29}, "zero-point_change_eV": -0.08, "rates": {"100 °C": {"prefactor_THz": 130.0, "log10_of_the_rate_per_second": {"HSE06": -20.1, "DD-PBE0": -22.6, "HISS": -26.9, "HSE06, relaxed": -20.4}, "range_in_decades": 6.8}, "250 °C": {"prefactor_THz": 91.0, "log10_of_the_rate_per_second": {"HSE06": -10.4, "DD-PBE0": -12.2, "HISS": -15.3, "HSE06, relaxed": -10.7}, "range_in_decades": 4.9}, "400 °C": {"prefactor_THz": 79.0, "log10_of_the_rate_per_second": {"HSE06": -5.1, "DD-PBE0": -6.4, "HISS": -8.8, "HSE06, relaxed": -5.2}, "range_in_decades": 3.8}}, "notes": ["At the saddle, in r²SCAN, the highest filled level lies over the conduction edge or within 0.3 eV of it, so in a larger cell the band may take its electrons.", "At the saddle, in HISS, two electrons are unpaired, though the structure was found without spin."]}]}], "note_on_the_runs": "A run of rough relaxations has up to four, with the time of all and the steps of the longest.", "run_times": ["rough r²SCAN relaxations of a search, in our DFT code, 12 runs (173 atoms): 166 to 2,545 s each on 4 vCPUs (AMD EPYC, Intel Xeon).", "rough r²SCAN bands, with their saddles and descents, in our DFT code, 65 runs (173 atoms): 132 to 4,905 s each on 4 vCPUs (AMD EPYC, Intel Xeon).", "r²SCAN saddle search and single point, in our DFT code, 5 runs (173 atoms): 194 to 1,086 s each on 8 vCPUs (AMD EPYC, Intel Xeon).", "single points in HSE06, DD-PBE0, HISS, with the search for lower states, in our DFT code, 8 runs (173 atoms): 41 to 244 s each on one H100.", "HSE06 saddle search and single point, in our DFT code, 4 runs (173 atoms): 30 to 42 s each on one H100.", "r²SCAN relaxation and single point, in our DFT code, 4 runs (173 atoms): 164 to 695 s each on 8 vCPUs (AMD EPYC, Intel Xeon).", "HSE06 relaxation and single point, in our DFT code, 4 runs (173 atoms): 24 to 30 s each on one H100.", "the whole cell's rough r²SCAN force constants, by finite differences, in our DFT code, 8 runs (173 atoms): 193 to 232 s each on one H100.", "single points in r²SCAN, HSE06, DD-PBE0, HISS, with the search for lower states, in our DFT code, 3 runs (173 atoms): 45 to 50 s each on one H100."]}